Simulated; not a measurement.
{"series": "Core-level shifts of the host's atoms around a guest on a site of As next to Zn on a site of Ga in zinc-blende GaAs", "what_changes": "the guest and the charge, and with them at times the shape or the kind of site", "about": "These values are gathered from the members' own records, and the series may have further members that aren't given here. A pair of members is compared in the methods that have both. The methods disagree on it if two put it in opposite orders, each by more than any stated margin, and it's otherwise too close to tell if one is within that margin. Signs are counted likewise. A percentage is null where the mean size is within the margin. Agreement between methods doesn't show that they're right.", "quantities": [{"quantity": "the As 3d shift of any As that is bonded to H, or else of the defect's own As, or else of the one whose bonds it changes most, or if our count of bonds finds none, of the one within 5.5 Å that has the largest initial-state shift, against its own site in the perfect crystal (or, if it's on none, the mean of the sites), in eV", "methods_and_checks": ["Each is a ΔSCF shift in VASP, with a whole core hole, on r²SCAN's structure in a cell of 216 sites, and is positive for a higher binding energy. A small v is a vacancy. This method missed its lab check: r²SCAN's shifts of hosts' atoms were a mean 56% off those measured for the same bonds at surfaces, at interfaces and in films, mostly too large at charged defects and too small at neutral ones, and its shifts of guests were 89% off. That of Si–H in silicon had the wrong sign, and no metal's line was checked. This PAW file for As freezes the shallow 3d shell that holds the hole, which can put its shifts off, above all beside O or F. With one k-point, atoms that should be alike beside a deep defect in silicon can differ in their places and shifts, and the most shifted of them is the one given. This host's narrow gap probably gives it the same error."], "members": [{"member": "N_As–Zn_Ga(-1)", "note": "The As is on or near a site of its own, 2.5 Å from the nearest part of the defect, and has 3 Ga at 2.43 to 2.46 Å and 1 Zn at 2.51 Å.", "r²SCAN": -0.53, "HSE06": -0.54, "PBEsol": -0.48}, {"member": "O_As–Zn_Ga(0)", "note": "The As is on or near a site of its own, 2.4 Å from the nearest part of the defect, and has 1 Zn at 2.38 Å and 3 Ga at 2.43 to 2.45 Å.", "r²SCAN": -0.22, "HSE06": -0.23, "PBEsol": -0.2}, {"member": "S_As–Zn_Ga(0)", "note": "The As is on or near a site of its own, 2.4 Å from the nearest part of the defect, and has 1 Zn at 2.43 Å and 3 Ga at 2.43 to 2.44 Å.", "r²SCAN": -0.27, "HSE06": -0.28, "PBEsol": -0.23}, {"member": "Se_As–Zn_Ga(0)", "note": "The As is on or near a site of its own, 2.4 Å from the nearest part of the defect, and has 1 Zn at 2.42 Å and 3 Ga at 2.43 to 2.44 Å.", "r²SCAN": -0.27, "HSE06": -0.28, "PBEsol": -0.23}, {"member": "Te_As–Zn_Ga(0)", "note": "The As is on or near a site of its own, 2.4 Å from the nearest part of the defect, and has 1 Zn at 2.41 Å and 3 Ga at 2.43 Å.", "r²SCAN": -0.26, "HSE06": -0.28, "PBEsol": -0.23}], "agreement": {"margin": 0.1, "all methods": {"on_each_member's_sign": {"agree": 5, "disagree": 0}, "on_each_pair's_order": {"agree": 4, "disagree": 0, "too_close_to_tell": 6}}, "HSE06 against r²SCAN": {"on_each_member's_sign": {"agree": 5, "disagree": 0}, "on_each_pair's_order": {"agree": 4, "disagree": 0, "too_close_to_tell": 6}, "mean_difference": -0.012, "mean_absolute_difference_as_percent_of_the_mean_size": 3.9, "mean_absolute_difference_in_changes_between_members_as_percent_of_their_mean_size": 3.2}, "PBEsol against r²SCAN": {"on_each_member's_sign": {"agree": 5, "disagree": 0}, "on_each_pair's_order": {"agree": 4, "disagree": 0, "too_close_to_tell": 6}, "mean_difference": 0.036, "mean_absolute_difference_as_percent_of_the_mean_size": 11.6, "mean_absolute_difference_in_changes_between_members_as_percent_of_their_mean_size": 11.1}}}]}